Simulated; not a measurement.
{"material": "Pnma LaScO₃(100) on I4mm Pb₂ZrTiO₆(100) [perovskite (110)]", "family": "junctions of semiconductors and insulators", "design": {"substrate": "Pb2ZrTiO6", "film": "LaScO3", "fit": 1}, "method": "One abrupt interface between two stoichiometric slabs in vacuum, at 0 K, with the film strained to the substrate. Indices are on the axes of each space group's standard setting. Each crystal was relaxed beforehand in r²SCAN+rVV10 in VASP. The learned potential PET-MAD ranked its faces and endings, and with D3 chose the arrangement, and but for magnetic metals and some other magnets set the film's thinning and inner displacements and each slab's far face, which DFT holds as they are. r²SCAN+rVV10 in our DFT code (PAW, 480 eV, dipole correction) relaxed up to 6 Å on each side of the interface, and the same atoms of each slab alone, for up to three pairs of endings. The values are those of the pair with the highest work of separation less the cost of its two cuts, which is the potential's less what the bare slabs gain in DFT. That pair's bare substrate is then looked up in a table, made once beforehand, of the slabs that this library's calculations relaxed for the same cut of that face. The lowest in the same cell and on the same k-mesh is taken, unless one on another mesh, or in a smaller cell that tiles this one, is clearly lower. Any with more paired anions is passed over. The table's slab is run as it stands, in this cell and on this k-mesh, and here it's 0.27 J/m² lower than the search's own. So the work of separation, the substrate's bare levels and the dipole are that slab's. The bare film is the search's own, and may not be its lowest. The field that carries the joined cell's band edges to the interface is still fitted with the search's own slab. Band edges are those of the unstrained bulk crystals in HSE06, plus any spin–orbit shift, lined up by the atoms' potentials in each slab's middle, and followed to the interface along any field there. The spin–orbit shifts of Pb₂ZrTiO₆ are HSE06's own, on that build. They're how far the whole zone's edges move, against the mean potential, when the coupling is turned on. The spin–orbit shifts of LaScO₃ are from r²SCAN in VASP.", "check_against_measurements": {"summary": "The valence offsets were compared with published measurements on 103 pairs, whatever face was measured, and the conduction offsets on 40, many of them derived from measured gaps. They were 0.91 and 0.93 eV off (root mean square). Half of the valence offsets were within 0.38 eV, but 19 missed by over 1 eV, and the worst by 3.9 eV. Sorted afterwards, those with a face that is said to be made neutral by a partly filled plane, or with a warning of a field, did no better than predicting no change, and those with a gap of over 6 eV were about 1.2 eV off. The work and the dipole are unchecked. About a fifth of the library was added after this comparison: most of its magnets, ordered alloys and semimetals, every crystal of over 24 atoms, and those with Pr, Nd or a noble gas.", "properties": {"valence offset": {"bar": "missed, with a mean error in a change of 0.92 eV, against a bar of 0.35 and 1.76 for predicting no change", "least_change_taken_as_resolved": "0.95 eV"}, "conduction offset": {"bar": "missed, with a mean error in a change of 0.70 eV, against a bar of 0.35 and 1.42 for predicting no change", "least_change_taken_as_resolved": "0.95 eV"}}}, "known_limit": "Our DFT code often warns that a k-mesh, which is shifted off Γ, lacks the crystal's symmetry. For 107 bulk crystals with that warning, the HSE06 gaps were within 0.1 eV of VASP's. Its effect on the slabs is untested.", "warnings": ["Pb₂ZrTiO₆ is a small ordered cell, which stands for a crystal whose mixed atoms are usually disordered. Its gap and band edges may differ from a random one's by a few tenths of an eV.", "Nothing tests how far the two crystals would react in time, or whether this interface could be grown. Other faces, endings or oxygen contents can give very different values."], "caution": "Some of these results are doubtful; see the notes after them.", "substrate": {"formula": "Pb2ZrTiO6", "space_group": "I4mm", "lattice_lengths_A": [5.683, 5.683, 8.287], "face": "(100)", "cells_in_the_ending": 1, "outer_planes_before_relaxing": "O₂, Pb₂ZrTiO₂ at 1.5 Å, O₄ at 2.9 Å (the cut goes through a plane of O₄, and leaves it partly filled, with O₂)", "on_the_relaxed_bare_face": "each element's outermost atom lies at a depth of 0.0 Å for Pb, 0.5 Å for O, 1.9 Å for Zr and 2.3 Å for Ti", "hse06_gap_eV": 3.11, "r2scan_rvv10_gap_without_spin_orbit_coupling_eV": 2.58, "spin_orbit_coupling_included": true, "bare_ionisation_energy_eV": 5.48, "bare_electron_affinity_eV": 2.36}, "film": {"formula": "LaScO3", "space_group": "Pnma", "lattice_lengths_A": [5.786, 8.083, 5.672], "face": "(100)", "cells_in_the_ending": 1, "outer_planes_before_relaxing": "O₂, LaSc₂O at 1.1 Å, LaO at 1.4 Å, O₂ at 2.4 Å", "on_the_relaxed_bare_face": "each element's outermost atom lies at a depth of 0.0 Å for O, 0.7 Å for La and 0.9 Å for Sc", "note": "The lattice lengths are the unstrained crystal's, and the bare levels the strained film's.", "hse06_gap_eV": 5.84, "r2scan_rvv10_gap_without_spin_orbit_coupling_eV": 4.51, "spin_orbit_coupling_included": true, "bare_ionisation_energy_eV": 6.92, "bare_electron_affinity_eV": 1.09}, "fit": "1 cell of LaScO₃(100) on 1 of Pb₂ZrTiO₆(100), with [001] along [010], in 47.1 Å² and 140 atoms; the film is strained by +2.5% and +0.2% in the plane and −0.9% along its normal", "values": {"valence_offset_eV": -0.75, "conduction_offset_eV": 1.98, "work_of_separation_J_per_m2": 2.58, "shortest_distance_across_A": 1.98, "interface_dipole_eV": 0.7, "alignment": "straddling (type I), with the lower conduction edge in Pb₂ZrTiO₆ and the higher valence edge in Pb₂ZrTiO₆"}, "standard_errors": {}, "definitions": {"valence_offset_eV": "The film's valence edge less the substrate's.", "conduction_offset_eV": "The film's conduction edge less the substrate's.", "work_of_separation_J_per_m2": "The energy to part the interface into two relaxed slabs, with the film still strained.", "shortest_distance_across_A": "The shortest distance between an atom of the substrate and one of the film.", "interface_dipole_eV": "How far joining raises the film's levels against the substrate's, from where a common vacuum level puts them."}, "search": ["the learned potential PET-MAD, with D3's dispersion, relaxed 32 placings, and has a work of separation of 2.94 J/m² for this one, against its own bare slabs", "Pb₂ZrTiO₆ ends, before relaxing and in one cell of its face, in O₂, Pb₂ZrTiO₂ at 1.5 Å, O₄ at 2.9 Å (the cut goes through a plane of O₄, and leaves it partly filled, with O₂)", "LaScO₃ ends, before relaxing and in one cell of its face, in O₂, LaSc₂O at 1.1 Å, LaO at 1.4 Å, O₂ at 2.4 Å", "Pb₂ZrTiO₆'s indices are on its ordered cell's axes, and its (100) is the (110) face of its parent perovskite"], "other_endings": [], "bonding": "shortest distance across 1.98 Å (O–Ti, the film's atom first); contacts within 1.17 times their covalent radii and 0.7 Å of both atoms' shortest: O–Ti 2.1 per nm² at 1.98 Å, O–Zr 2.1 per nm² at 2.05 Å, Sc–O 4.2 per nm² at 2.07–2.14 Å, La–O 10.6 per nm² at 2.52–2.77 Å", "structure": {"cell_A": [[5.683, 0.0, 0.0], [0.0, 8.287, 0.0], [0.0, 0.0, 53.76]], "symbols": "O O Pb Pb Zr Ti O O O O O O Pb Pb Zr Ti O O O O O O Pb Pb Zr Ti O O O O O O Pb Pb Zr Ti O O O O O O Pb Pb Zr Ti O O O O O O Pb Pb Zr Ti O O O O O O Pb Pb Zr Ti O O O O O O La O Sc Sc O La O O O O La O Sc Sc O La O O O O La O Sc Sc O La O O O O La O Sc Sc O La O O O O La O Sc Sc O La O O O O La O Sc Sc O La O O O O La O Sc Sc O La O O", "substrate_atoms": 70, "positions_from_the_learned_potential_A": [[1.81, 6.65, 7.44], [4.35, 2.4, 7.4], [2.78, 0.2, 8.4], [3.12, 4.22, 8.12], [0.25, 6.49, 8.57], [5.59, 2.33, 8.66], [5.48, 4.53, 8.53], [0.29, 0.46, 8.63], [4.58, 2.46, 10.16], [1.73, 2.71, 9.51], [1.28, 6.54, 10.21], [4.04, 6.8, 9.78], [5.59, 4.3, 11.46], [0.16, 0.11, 11.41], [2.81, 2.4, 11.26], [2.92, 6.5, 11.26], [2.65, 0.43, 11.23], [3.03, 4.66, 11.34], [1.46, 6.78, 12.71], [4.22, 6.78, 12.71], [4.3, 2.64, 12.8], [1.38, 2.64, 12.8], [2.84, 0.07, 14.18], [2.84, 4.21, 14.18], [5.68, 6.49, 14.18], [5.68, 2.36, 14.18], [0.0, 4.54, 14.18], [5.68, 0.53, 14.18], [4.3, 2.64, 15.55], [1.38, 2.64, 15.55], [1.46, 6.78, 15.64], [4.22, 6.78, 15.64], [5.68, 4.21, 17.02], [5.68, 0.07, 17.02], [2.84, 2.35, 17.02], [2.84, 6.51, 17.02], [2.84, 0.39, 17.02], [2.84, 4.67, 17.02], [1.46, 6.78, 18.4], [4.22, 6.78, 18.4], [4.3, 2.64, 18.48], [1.38, 2.64, 18.48], [2.84, 0.07, 19.86], [2.84, 4.21, 19.86], [5.68, 6.49, 19.86], [5.68, 2.36, 19.86], [0.0, 4.54, 19.86], [5.68, 0.53, 19.86], [4.3, 2.64, 21.24], [1.38, 2.64, 21.24], [1.43, 6.78, 21.36], [4.19, 6.82, 21.28], [5.66, 4.18, 22.64], [0.08, 0.06, 22.64], [2.84, 2.39, 22.73], [2.88, 6.48, 22.71], [2.77, 0.42, 22.73], [2.92, 4.67, 22.65], [1.54, 6.67, 24.14], [4.3, 6.8, 23.99], [4.38, 2.6, 24.1], [1.41, 2.69, 24.22], [2.96, 0.22, 25.38], [3.06, 4.21, 25.7], [0.03, 6.49, 25.53], [0.05, 2.37, 25.58], [5.43, 4.51, 25.76], [0.22, 0.5, 25.62], [1.15, 2.65, 27.14], [4.13, 7.03, 26.79], [4.82, 6.69, 46.36], [4.83, 2.31, 46.36], [5.58, 4.51, 45.63], [2.38, 0.36, 45.67], [3.04, 2.33, 45.43], [3.04, 6.68, 45.43], [3.29, 4.5, 45.33], [0.05, 0.36, 45.37], [1.24, 6.15, 44.36], [1.24, 2.86, 44.36], [3.99, 6.99, 43.73], [3.99, 2.01, 43.73], [2.76, 4.5, 42.91], [0.59, 0.36, 42.85], [0.06, 2.42, 42.66], [0.06, 6.59, 42.66], [5.18, 4.5, 42.55], [2.93, 0.36, 42.38], [1.7, 6.12, 41.47], [1.71, 2.88, 41.47], [4.55, 7.03, 40.96], [4.55, 1.97, 40.96], [0.11, 4.5, 40.02], [2.31, 0.36, 39.96], [2.87, 2.43, 39.78], [2.87, 6.57, 39.78], [3.44, 4.5, 39.6], [5.64, 0.36, 39.55], [1.2, 6.12, 38.6], [1.2, 2.88, 38.61], [4.04, 7.03, 38.09], [4.04, 1.98, 38.09], [2.8, 4.5, 37.15], [0.6, 0.36, 37.1], [0.03, 2.43, 36.91], [0.03, 6.57, 36.91], [5.15, 4.5, 36.73], [2.95, 0.36, 36.68], [1.7, 6.12, 35.74], [1.71, 2.88, 35.74], [4.55, 7.03, 35.22], [4.55, 1.97, 35.22], [0.11, 4.5, 34.28], [2.31, 0.36, 34.23], [2.87, 2.43, 34.05], [2.87, 6.57, 34.05], [3.44, 4.5, 33.87], [5.64, 0.36, 33.81], [1.2, 6.12, 32.87], [1.2, 2.88, 32.87], [4.05, 7.03, 32.4], [4.05, 1.97, 32.4], [2.79, 4.51, 31.39], [0.58, 0.37, 31.37], [0.01, 2.45, 31.2], [0.02, 6.56, 31.2], [5.13, 4.51, 30.99], [2.94, 0.35, 31.01], [1.67, 6.12, 30.03], [1.63, 2.92, 29.98], [4.5, 7.05, 29.58], [4.5, 1.99, 29.57], [0.08, 4.47, 28.49], [2.35, 0.39, 28.6], [2.87, 2.43, 28.38], [2.87, 6.57, 28.37], [3.37, 4.52, 28.27], [5.68, 0.36, 28.21], [1.11, 6.44, 27.27], [4.15, 2.24, 26.75]], "relaxed_positions_A": [[1.81, 6.65, 7.44], [4.35, 2.4, 7.4], [2.78, 0.2, 8.4], [3.12, 4.22, 8.12], [0.25, 6.49, 8.57], [5.59, 2.33, 8.66], [5.48, 4.53, 8.53], [0.29, 0.46, 8.63], [4.58, 2.46, 10.16], [1.73, 2.71, 9.51], [1.28, 6.54, 10.21], [4.04, 6.8, 9.78], [5.59, 4.3, 11.46], [0.16, 0.11, 11.41], [2.81, 2.4, 11.26], [2.92, 6.5, 11.26], [2.65, 0.43, 11.23], [3.03, 4.66, 11.34], [1.46, 6.78, 12.71], [4.22, 6.78, 12.71], [4.3, 2.64, 12.8], [1.38, 2.64, 12.8], [2.84, 0.07, 14.18], [2.84, 4.21, 14.18], [5.68, 6.49, 14.18], [5.68, 2.36, 14.18], [0.0, 4.54, 14.18], [5.68, 0.53, 14.18], [4.3, 2.64, 15.55], [1.38, 2.64, 15.55], [1.46, 6.78, 15.64], [4.22, 6.78, 15.64], [5.68, 4.21, 17.02], [5.68, 0.07, 17.02], [2.84, 2.35, 17.02], [2.84, 6.51, 17.02], [2.84, 0.39, 17.02], [2.84, 4.67, 17.02], [1.46, 6.78, 18.4], [4.22, 6.78, 18.4], [4.3, 2.64, 18.48], [1.38, 2.64, 18.48], [2.84, 0.07, 19.86], [2.84, 4.21, 19.86], [5.68, 6.49, 19.86], [5.68, 2.36, 19.86], [0.0, 4.54, 19.86], [5.68, 0.53, 19.86], [4.3, 2.64, 21.24], [1.38, 2.64, 21.24], [1.44, 6.78, 21.35], [4.19, 6.82, 21.27], [5.66, 4.18, 22.66], [0.05, 0.06, 22.64], [2.84, 2.38, 22.73], [2.87, 6.49, 22.72], [2.79, 0.42, 22.73], [2.92, 4.67, 22.65], [1.52, 6.68, 24.12], [4.3, 6.8, 23.99], [4.38, 2.6, 24.1], [1.41, 2.69, 24.23], [2.94, 0.25, 25.39], [3.05, 4.21, 25.69], [0.03, 6.49, 25.53], [0.05, 2.37, 25.58], [5.42, 4.51, 25.76], [0.23, 0.5, 25.62], [1.14, 2.65, 27.14], [4.13, 7.04, 26.78], [4.82, 6.7, 46.38], [4.82, 2.32, 46.38], [5.58, 4.51, 45.64], [2.38, 0.36, 45.69], [3.04, 2.33, 45.45], [3.04, 6.68, 45.44], [3.29, 4.51, 45.34], [0.04, 0.37, 45.38], [1.23, 6.15, 44.37], [1.23, 2.86, 44.37], [3.99, 7.0, 43.75], [3.99, 2.01, 43.75], [2.76, 4.51, 42.92], [0.58, 0.36, 42.87], [0.06, 2.42, 42.68], [0.06, 6.59, 42.68], [5.17, 4.51, 42.56], [2.93, 0.36, 42.39], [1.7, 6.12, 41.48], [1.7, 2.89, 41.49], [4.54, 7.03, 40.97], [4.54, 1.98, 40.97], [0.1, 4.51, 40.03], [2.3, 0.36, 39.98], [2.87, 2.43, 39.79], [2.87, 6.58, 39.79], [3.43, 4.5, 39.61], [5.64, 0.36, 39.56], [1.19, 6.12, 38.62], [1.19, 2.89, 38.62], [4.03, 7.03, 38.1], [4.03, 1.98, 38.1], [2.79, 4.51, 37.16], [0.59, 0.36, 37.11], [0.03, 2.43, 36.93], [0.03, 6.58, 36.93], [5.14, 4.51, 36.74], [2.94, 0.36, 36.69], [1.7, 6.12, 35.75], [1.7, 2.89, 35.75], [4.54, 7.03, 35.24], [4.54, 1.98, 35.24], [0.1, 4.51, 34.3], [2.3, 0.36, 34.24], [2.87, 2.43, 34.06], [2.87, 6.58, 34.06], [3.43, 4.5, 33.88], [5.64, 0.36, 33.83], [1.19, 6.12, 32.88], [1.19, 2.89, 32.89], [4.04, 7.02, 32.4], [4.03, 1.99, 32.39], [2.79, 4.51, 31.41], [0.56, 0.37, 31.35], [0.01, 2.45, 31.21], [0.02, 6.56, 31.21], [5.14, 4.51, 31.0], [2.93, 0.35, 31.01], [1.68, 6.14, 30.04], [1.64, 2.91, 29.99], [4.51, 7.03, 29.57], [4.51, 2.01, 29.55], [0.07, 4.48, 28.51], [2.36, 0.38, 28.59], [2.87, 2.43, 28.38], [2.87, 6.57, 28.37], [3.36, 4.52, 28.26], [5.68, 0.36, 28.21], [1.11, 6.44, 27.27], [4.13, 2.22, 26.72]], "largest_force_eV_per_A": 0.053}, "notes_on_the_results": {"warnings": ["Pb₂ZrTiO₆'s bare levels, and so the dipole, are those of its partly filled plane, and may be far from a real surface's. So may the line-up, where the crystals hardly bond.", "The joined cell has rearranged, moving an atom of O in LaScO₃ by 2.9 Å, and another search could end elsewhere.", "The crystals have begun to react or mix, and the values include that. These atoms have lost at least half of their shortest bonds to their own crystal, and are bonded to the other: 1 O of LaScO₃ (from La to Ti).", "Alone, the slab of Pb₂ZrTiO₆ has rearranged, moving an atom of O by 2.9 Å. Its bare levels are that slab's, and the work is measured against it.", "The method joins the film to the table's slab again only where under 0.5 J/m² of work is left, so this joined cell is the search's own, and may not be the lowest. A lower one would have a higher work, and could have another line-up and dipole.", "The comparison with measurements had each search's own bare slabs and joined cell, so it doesn't test a work that is found this way.", "The comparison with measurements had no search of the whole zone, and took every spin–orbit shift from r²SCAN, so it doesn't test how the edges of Pb₂ZrTiO₆ are found here."]}, "run_times": ["structure search with the learned potential PET-MAD and D3 (140 atoms): 349 s on 16 vCPUs (Intel Xeon).", "r²SCAN+rVV10 potentials and edges of a bulk crystal in our DFT code, 2 runs (10 to 20 atoms): 7 to 11 s each on 16 vCPUs (AMD EPYC).", "HSE06 band edges of a bulk crystal in our DFT code (10 atoms): 39 s on 16 vCPUs (Intel Xeon).", "HSE06 band edges of a bulk crystal in our DFT code (20 atoms): 10 s on 60 vCPUs (AMD EPYC).", "r²SCAN+rVV10 relaxation of a slab in our DFT code, 3 runs (70 to 140 atoms): 45 to 357 s each on 16 vCPUs (Intel Xeon).", "r²SCAN+rVV10 single point of a slab in our DFT code, 3 runs (70 to 140 atoms): 41 to 177 s each on 16 vCPUs (AMD EPYC, Intel Xeon).", "r²SCAN+rVV10 single point of the table's slab in our DFT code (70 atoms): 52 s on 16 vCPUs (AMD EPYC).", "HSE06 band edges of Pb₂ZrTiO₆, at listed points and over the zone, in our DFT code (10 atoms): 21 s on 16 vCPUs (AMD EPYC).", "HSE06 band edges of Pb₂ZrTiO₆ over the zone, without and with spin–orbit coupling, each started from r²SCAN, in our DFT code (10 atoms): 351 s on 16 vCPUs (Intel Xeon).", "HSE06 band edges of LaScO₃, at listed points and over the zone, in our DFT code (20 atoms): 21 s on 16 vCPUs (AMD EPYC)."]}